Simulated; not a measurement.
{"formula": "La2O2(SeO3)", "space_group": "Pc", "property": "dielectric response", "method": {"name": "r²SCAN perturbation theory, at 0 K", "program": "dft", "known_error": "In our tests against measurements, in r²SCAN, electronic permittivities of main-group and closed-shell compounds were typically 4% too high (65 crystals), and static ones under 20 were 4% off (85, mostly measured at room temperature)."}, "notes": ["The indices and the reflectance, at normal incidence, hold well below the gap and above the vibrations, and the polarisability is by Clausius and Mossotti's relation. A single permittivity is a mean over directions, and the single index and the reflectance follow from the mean electronic permittivity. The principal indices are listed lowest first, and the birefringence is their spread.", "Tensors have x along a and y in the plane of a and b, and a Born tensor is that of the atom at its site's listed position, with a row for each direction of the field. An element's sites are numbered in the structure's order.", "The listed frequencies are harmonic, at Γ and transverse, with each degenerate set given once. Stability away from Γ wasn't calculated.", "The static permittivity is for a cell that keeps its shape, so it leaves out any part from a piezoelectric strain.", "The remaining notes are on the crystal's structure and ground state.", "The gap in r²SCAN is typically 20 to 30% too narrow, by our tests."], "caution": "The crystal's structure or ground state is in some doubt; see the notes after the results.", "structure": {"cell": {"a": 8.858, "b": 11.278, "c": 5.719, "beta": 108.39}, "sites": [["La", "2a", 0, 0.1097, 0], ["La", "2a", 0.338, 0.1154, 0.6548], ["La", "2a", 0.6402, 0.3838, 0.8163], ["La", "2a", 0.6615, 0.111, 0.3373], ["Se", "2a", 0.3237, 0.3697, 0.1417], ["Se", "2a", 0.9628, 0.3645, 0.4531], ["O", "2a", 0.0286, 0.2518, 0.6532], ["O", "2a", 0.1654, 0.0007, 0.8298], ["O", "2a", 0.2466, 0.261, 0.2734], ["O", "2a", 0.4498, 0.2902, 0.0253], ["O", "2a", 0.4567, 0.4427, 0.3846], ["O", "2a", 0.4938, 0.0119, 0.9921], ["O", "2a", 0.6073, 0.2129, 0.6736], ["O", "2a", 0.8197, 0.4312, 0.5529], ["O", "2a", 0.8339, 0.0018, 0.1665], ["O", "2a", 0.8457, 0.2883, 0.1967]], "relaxed_in": "r²SCAN", "starting_structure": "a guess, made by putting other elements into another crystal's structure, and relaxing or resizing it with learned potentials"}, "values": {"static_permittivity": 15.3, "electronic_permittivity": 3.67, "ionic_permittivity": 11.6, "refractive_index": 1.92, "principal_refractive_indices": [1.895, 1.91, 1.942], "birefringence": 0.048, "reflectance_below_the_gap": 0.099, "electronic_polarisability_Å3_per_formula_unit": 15.2, "static_permittivity_tensor": [[17.6, 0, 1.9], [0, 12.1, 0], [1.9, 0, 16.1]], "electronic_permittivity_tensor": [[3.61, 0, -0.06], [0, 3.65, 0], [-0.06, 0, 3.75]], "born_charges_e": [{"site": "La1", "mean": 4.03, "tensor": [[4.25, 0.05, 0.07], [0.11, 3.47, -0.1], [-0.36, -0.16, 4.39]]}, {"site": "La2", "mean": 4.05, "tensor": [[4.19, 0.31, -0.06], [0.28, 3.61, -0.2], [0.42, -0.15, 4.37]]}, {"site": "La3", "mean": 4.07, "tensor": [[3.38, 0.23, -0.16], [-0.09, 4.91, 0.87], [-0.09, -0.09, 3.91]]}, {"site": "La4", "mean": 3.99, "tensor": [[3.92, -0.27, -0.24], [-0.24, 3.64, 0.42], [-0.32, 0.37, 4.39]]}, {"site": "Se1", "mean": 2.76, "tensor": [[2.86, 0.74, -0.43], [0.83, 2.93, 0.62], [-0.53, 0.6, 2.49]]}, {"site": "Se2", "mean": 2.72, "tensor": [[2.42, -1.0, 0.13], [-1.02, 2.74, 0.1], [0.23, 0.08, 2.99]]}, {"site": "O1", "mean": -1.78, "tensor": [[-1.26, 0.58, -0.49], [-0.02, -2.07, 0.95], [0, 1.11, -2.0]]}, {"site": "O2", "mean": -2.63, "tensor": [[-2.95, 0.16, -0.05], [0.1, -2.0, -0.03], [-0.08, -0.13, -2.93]]}, {"site": "O3", "mean": -1.83, "tensor": [[-1.86, -1.18, 0.55], [-0.67, -2.14, 0.66], [0.13, 0.5, -1.49]]}, {"site": "O4", "mean": -1.84, "tensor": [[-2.23, 0.46, 0.5], [0.42, -1.67, -0.21], [1.01, -0.44, -1.61]]}, {"site": "O5", "mean": -1.96, "tensor": [[-1.45, -0.39, -0.58], [-0.88, -2.06, -0.96], [-0.56, -0.39, -2.37]]}, {"site": "O6", "mean": -2.63, "tensor": [[-2.51, -0.01, -0.04], [0.01, -2.21, 0.16], [-0.24, 0.13, -3.17]]}, {"site": "O7", "mean": -2.54, "tensor": [[-1.94, -0.05, 0.34], [-0.05, -3.54, -1.29], [0.33, -0.9, -2.14]]}, {"site": "O8", "mean": -1.95, "tensor": [[-2.53, 0.54, 0.64], [1.28, -1.93, -0.21], [0.56, -0.01, -1.4]]}, {"site": "O9", "mean": -2.6, "tensor": [[-2.94, -0.11, 0], [-0.08, -2.01, 0.01], [0.22, 0.04, -2.84]]}, {"site": "O10", "mean": -1.87, "tensor": [[-1.36, 0.01, -0.2], [-0.14, -1.67, -0.35], [-0.7, -0.56, -2.59]]}], "infrared_active_frequencies_cm-1": [41, 62, 66, 73, 81, 83, 87, 91, 93, 100, 101, 108, 109, 110, 111, 114, 115, 118, 119, 123, 124, 127, 129, 135, 138, 143, 145, 149, 150, 151, 158, 160, 162, 165, 170, 176, 178, 186, 194, 195, 202, 203, 203, 204, 218, 224, 232, 258, 259, 261, 274, 287, 299, 305, 318, 318, 334, 339, 345, 350, 353, 358, 359, 361, 369, 376, 379, 385, 410, 419, 421, 433, 439, 468, 478, 508, 538, 542, 552, 599, 609, 652, 654, 676, 680, 693, 694, 733, 775, 798, 804, 808, 820], "permittivity_that_each_adds": [2.45, 0.0, 0.28, 0.22, 0.14, 0.05, 0.1, 0.02, 0.25, 0.05, 0.13, 0.08, 0.06, 0.22, 0.33, 0.31, 0.0, 0.01, 0.45, 0.04, 0.01, 0.11, 0.69, 0.13, 0.08, 0.02, 0.0, 0.07, 0.0, 0.11, 0.01, 0.0, 0.0, 0.04, 0.14, 0.21, 0.0, 0.02, 0.01, 0.05, 0.0, 0.23, 0.0, 0.0, 0.02, 0.02, 0.17, 0.0, 0.36, 0.14, 0.29, 0.19, 0.42, 0.61, 0.5, 0.01, 0.01, 0.0, 0.09, 0.0, 0.06, 0.02, 0.23, 0.06, 0.05, 0.0, 0.01, 0.04, 0.24, 0.02, 0.06, 0.03, 0.0, 0.0, 0.32, 0.03, 0.04, 0.0, 0.0, 0.02, 0.01, 0.01, 0.0, 0.16, 0.02, 0.15, 0.0, 0.06, 0.0, 0.02, 0.0, 0.01, 0.01], "other_optical_frequencies_cm-1": [], "highest_polar_longitudinal_frequency_cm-1": 828}, "ground_state": {"method": "r²SCAN", "program": "dft", "energy_above_hull_meV_per_atom": 8, "magnetic_order": "none"}, "notes_on_the_results": {"notes": ["Of the 11.6 that the ions add to the mean permittivity, 2.45 comes from the vibration at 41 cm⁻¹ (kinetic energy 58% La, 23% O and 18% Se). The polar vibrations' mean frequency, weighted by what each adds and taken over inverse squares, is 78 cm⁻¹.", "The lowest optical vibration's kinetic energy is 58% La, 23% O and 18% Se, and the highest one's 87% O and 13% Se.", "The remaining notes are on the crystal's structure and ground state.", "The crystal lies 8 meV per atom above another structure of this formula, one from our own calculations in space group Cmc2_1."]}, "run_times": {"this_property": ["r²SCAN DFPT Γ-point phonons, permittivity and Born charges with their ground state (32 atoms, 24 k-points, further k-points of its own for the field's response): 3.1 min on 16 vCPUs (Intel Xeon)."]}}